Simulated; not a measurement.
{"series": "Clusters of 6 atoms on bare RuAl(110)", "what_changes": "the metal", "about": "These values are gathered from the members' own records, and the series may have further members that aren't given here. A pair of members is compared in the methods that have both. The methods disagree on it if two put it in opposite orders, each by more than any stated margin, and it's otherwise too close to tell if one is within that margin. Signs are counted likewise. A percentage is null where the mean size is within the margin. Agreement between methods doesn't show that they're right.", "quantities": [{"quantity": "heaped less flat, for the whole cluster (positive if flat is lower), in eV", "methods_and_checks": ["Slab DFT in our DFT code, on the lowest flat and heaped clusters that a search with learned potentials and DFT found. Each semilocal method relaxed those, and any hybrid's or VASP's values are single points. A positive binding is a gain. One that breaks or much stretches a bond of the slab counts as reacted, and is used only where no other was found, or where most clusters react. A cluster is heaped if an atom sits on top of others, or stands over 1.2 Å above one and clearly further from the slab, so an upright one counts. Any other is called flat, and can be tilted, puckered or even three-dimensional. Either may be a saddle. This method missed our own marks against measurements. In r²SCAN+rVV10, dimers' binding on metals had a median error of 47% (0.09 eV; always guessing the measured median gives 34%), too strong in 6 of 14, with the right sign in 10 of 11 changes over 0.1 eV. Lone atoms' binding, nearly all on metals, had a median error of 26% (0.53 eV; always guessing the measured median gives 15%), too strong in 21 of 26, with the right sign in 48 of 62 changes over 0.1 eV. Whether the flat cluster of six is the lower gave the observed wetting in 50 of 59 pairs, and wrongly said 'wets' in 9 and 'does not wet' in 0, while guessing that metals alone are wetted gets 50. No nitride, silica or passivated face was among these. The search can miss a form's lowest cluster, and the slab, its mesh or a sheet's cell can be too small. A search of twice the effort from another seed, on 25 random pairs whose surface mostly stays intact, ended over 0.1 eV lower for 8 of 129 structures and as much higher for 1 (by at most 1.2 eV, or 11% of that one's binding against free atoms). It found 6 forms that the first hadn't, and missed 3. With a denser mesh (and a metal one layer thicker) or a wider sheet, the binding per atom of 12 clusters of four against free atoms moved by at most 0.09 eV (2%). Heaped less flat moved by at most 0.11 eV (10% of its mean size), but for one case whose new search missed the lowest heap, by 2.0 eV."], "members": [{"member": "Ag", "note": "Its own record lists doubts.", "PBEsol": 0.49, "r²SCAN+rVV10": 0.55, "RPBE": 0.45}, {"member": "Al", "note": "Its own record lists doubts.", "PBEsol": 1.29, "r²SCAN+rVV10": 1.31, "RPBE": 0.98}, {"member": "Au", "note": "In r²SCAN+rVV10 its lone adatom is another, from a wider search. Its own record lists doubts.", "PBEsol": 0.22, "r²SCAN+rVV10": 0.44, "RPBE": 0.18}, {"member": "Co", "note": "Its own record lists doubts.", "PBEsol": 0.59, "RPBE": 0.55}, {"member": "Cu", "note": "Its own record lists doubts.", "PBEsol": 0.73, "r²SCAN+rVV10": 0.74, "RPBE": 0.58}, {"member": "Fe", "note": "Its own record lists doubts.", "PBEsol": 0.78, "r²SCAN+rVV10": 0.96, "RPBE": 0.65}, {"member": "Ir", "note": "Its own record lists doubts.", "PBEsol": 1.12, "r²SCAN+rVV10": 1.29, "RPBE": 1.15}, {"member": "Mn", "note": "Its own record lists doubts.", "PBEsol": 1.17, "r²SCAN+rVV10": 1.62, "RPBE": 1.12}, {"member": "Mo", "note": "Its own record lists doubts.", "PBEsol": 0.65, "r²SCAN+rVV10": 0.76, "RPBE": 0.46}, {"member": "Nb", "note": "Its own record lists doubts.", "PBEsol": 0.9, "r²SCAN+rVV10": 0.98, "RPBE": 0.73}, {"member": "Pd", "note": "Its own record lists doubts.", "PBEsol": 1.34, "r²SCAN+rVV10": 1.35, "RPBE": 1.18}, {"member": "Pt", "note": "Its own record lists doubts.", "PBEsol": 1.06, "r²SCAN+rVV10": 1.2, "RPBE": 0.92}, {"member": "Re", "note": "Its own record lists doubts.", "PBEsol": 0.32, "RPBE": 0.29}, {"member": "Rh", "note": "In r²SCAN+rVV10 its lone adatom is another, from a wider search. Its own record lists doubts.", "PBEsol": 1.17, "r²SCAN+rVV10": 1.23, "RPBE": 1.1}, {"member": "Ru", "note": "Its own record lists doubts.", "PBEsol": 0.87, "r²SCAN+rVV10": 0.68, "RPBE": 0.7}, {"member": "Sb", "note": "Its own record lists doubts.", "PBEsol": 2.64, "r²SCAN+rVV10": 2.73, "RPBE": 2.26}, {"member": "Ta", "note": "Its own record lists doubts.", "PBEsol": 0.52, "r²SCAN+rVV10": 0.6}, {"member": "Ti", "note": "Its own record lists doubts.", "PBEsol": 2.43, "r²SCAN+rVV10": 2.31, "RPBE": 1.86}, {"member": "W", "note": "Its own record lists doubts.", "r²SCAN+rVV10": 0.16, "RPBE": -0.16}, {"member": "Zn", "note": "Its own record lists doubts.", "PBEsol": 1.78, "r²SCAN+rVV10": 1.95, "RPBE": 1.56}]}, {"quantity": "binding per atom, against lone adatoms, in eV", "methods_and_checks": ["Slab DFT in our DFT code, on the lowest flat and heaped clusters that a search with learned potentials and DFT found. Each semilocal method relaxed those, and any hybrid's or VASP's values are single points. A positive binding is a gain. One that breaks or much stretches a bond of the slab counts as reacted, and is used only where no other was found, or where most clusters react. A cluster is heaped if an atom sits on top of others, or stands over 1.2 Å above one and clearly further from the slab, so an upright one counts. Any other is called flat, and can be tilted, puckered or even three-dimensional. Either may be a saddle. This method missed our own marks against measurements. In r²SCAN+rVV10, dimers' binding on metals had a median error of 47% (0.09 eV; always guessing the measured median gives 34%), too strong in 6 of 14, with the right sign in 10 of 11 changes over 0.1 eV. Lone atoms' binding, nearly all on metals, had a median error of 26% (0.53 eV; always guessing the measured median gives 15%), too strong in 21 of 26, with the right sign in 48 of 62 changes over 0.1 eV. Whether the flat cluster of six is the lower gave the observed wetting in 50 of 59 pairs, and wrongly said 'wets' in 9 and 'does not wet' in 0, while guessing that metals alone are wetted gets 50. No nitride, silica or passivated face was among these. The search can miss a form's lowest cluster, and the slab, its mesh or a sheet's cell can be too small. A search of twice the effort from another seed, on 25 random pairs whose surface mostly stays intact, ended over 0.1 eV lower for 8 of 129 structures and as much higher for 1 (by at most 1.2 eV, or 11% of that one's binding against free atoms). It found 6 forms that the first hadn't, and missed 3. With a denser mesh (and a metal one layer thicker) or a wider sheet, the binding per atom of 12 clusters of four against free atoms moved by at most 0.09 eV (2%). Heaped less flat moved by at most 0.11 eV (10% of its mean size), but for one case whose new search missed the lowest heap, by 2.0 eV."], "members": [{"member": "Ag", "note": "Its own record lists doubts.", "PBEsol": 0.31, "RPBE": 0.16}, {"member": "Al", "note": "Its own record lists doubts.", "PBEsol": -0.01, "RPBE": 0.02}, {"member": "Au", "note": "In r²SCAN+rVV10 its lone adatom is another, from a wider search. Its own record lists doubts.", "PBEsol": 0.25, "RPBE": 0.06}, {"member": "Co", "note": "Its own record lists doubts.", "r²SCAN+rVV10": 0.37}, {"member": "Cu", "note": "Its own record lists doubts.", "PBEsol": 0.37, "r²SCAN+rVV10": 0.41}, {"member": "Fe", "note": "Its own record lists doubts."}, {"member": "Ir", "note": "Its own record lists doubts.", "PBEsol": 0.7, "r²SCAN+rVV10": 0.75, "RPBE": 0.65}, {"member": "Mn", "note": "Its own record lists doubts.", "PBEsol": 0.2, "r²SCAN+rVV10": 0.16, "RPBE": 0.14}, {"member": "Mo", "note": "Its own record lists doubts.", "PBEsol": 0.39, "RPBE": 0.44}, {"member": "Nb", "note": "Its own record lists doubts.", "PBEsol": 0.0, "RPBE": 0.06}, {"member": "Pd", "note": "Its own record lists doubts.", "r²SCAN+rVV10": 0.17, "RPBE": 0.09}, {"member": "Pt", "note": "Its own record lists doubts.", "PBEsol": 0.3, "RPBE": 0.11}, {"member": "Re", "note": "Its own record lists doubts.", "PBEsol": 0.85, "r²SCAN+rVV10": 0.88, "RPBE": 0.9}, {"member": "Rh", "note": "In r²SCAN+rVV10 its lone adatom is another, from a wider search. Its own record lists doubts.", "PBEsol": 0.45, "RPBE": 0.35}, {"member": "Ru", "note": "Its own record lists doubts.", "PBEsol": 0.52, "RPBE": 0.49}, {"member": "Sb", "note": "Its own record lists doubts.", "PBEsol": 0.06, "RPBE": 0.02}, {"member": "Ta", "note": "Its own record lists doubts.", "RPBE": 0.02}, {"member": "Ti", "note": "Its own record lists doubts.", "PBEsol": -0.33}, {"member": "W", "note": "Its own record lists doubts.", "PBEsol": 0.41, "RPBE": 0.49}, {"member": "Zn", "note": "Its own record lists doubts.", "PBEsol": 0.14, "r²SCAN+rVV10": 0.2, "RPBE": 0.1}]}, {"quantity": "energy per atom over the bulk metal, in eV", "methods_and_checks": ["Slab DFT in our DFT code, on the lowest flat and heaped clusters that a search with learned potentials and DFT found. Each semilocal method relaxed those, and any hybrid's or VASP's values are single points. A positive binding is a gain. One that breaks or much stretches a bond of the slab counts as reacted, and is used only where no other was found, or where most clusters react. A cluster is heaped if an atom sits on top of others, or stands over 1.2 Å above one and clearly further from the slab, so an upright one counts. Any other is called flat, and can be tilted, puckered or even three-dimensional. Either may be a saddle. This method missed our own marks against measurements. In r²SCAN+rVV10, dimers' binding on metals had a median error of 47% (0.09 eV; always guessing the measured median gives 34%), too strong in 6 of 14, with the right sign in 10 of 11 changes over 0.1 eV. Lone atoms' binding, nearly all on metals, had a median error of 26% (0.53 eV; always guessing the measured median gives 15%), too strong in 21 of 26, with the right sign in 48 of 62 changes over 0.1 eV. Whether the flat cluster of six is the lower gave the observed wetting in 50 of 59 pairs, and wrongly said 'wets' in 9 and 'does not wet' in 0, while guessing that metals alone are wetted gets 50. No nitride, silica or passivated face was among these. The search can miss a form's lowest cluster, and the slab, its mesh or a sheet's cell can be too small. A search of twice the effort from another seed, on 25 random pairs whose surface mostly stays intact, ended over 0.1 eV lower for 8 of 129 structures and as much higher for 1 (by at most 1.2 eV, or 11% of that one's binding against free atoms). It found 6 forms that the first hadn't, and missed 3. With a denser mesh (and a metal one layer thicker) or a wider sheet, the binding per atom of 12 clusters of four against free atoms moved by at most 0.09 eV (2%). Heaped less flat moved by at most 0.11 eV (10% of its mean size), but for one case whose new search missed the lowest heap, by 2.0 eV."], "members": [{"member": "Ag", "note": "Its own record lists doubts.", "PBEsol": -0.01, "RPBE": -0.14}, {"member": "Al", "note": "Its own record lists doubts.", "PBEsol": -0.76, "r²SCAN+rVV10": -0.83, "RPBE": -0.63}, {"member": "Au", "note": "In r²SCAN+rVV10 its lone adatom is another, from a wider search. Its own record lists doubts.", "PBEsol": -0.14, "r²SCAN+rVV10": -0.09, "RPBE": -0.29}, {"member": "Co", "note": "Its own record lists doubts.", "PBEsol": 0.74, "r²SCAN+rVV10": 0.52, "RPBE": 0.56}, {"member": "Cu", "note": "Its own record lists doubts.", "PBEsol": 0.2, "r²SCAN+rVV10": 0.26, "RPBE": 0.09}, {"member": "Fe", "note": "Its own record lists doubts.", "PBEsol": 0.64, "r²SCAN+rVV10": 0.45, "RPBE": 0.46}, {"member": "Ir", "note": "Its own record lists doubts.", "PBEsol": 0.79, "r²SCAN+rVV10": 0.77, "RPBE": 0.57}, {"member": "Mo", "note": "Its own record lists doubts.", "PBEsol": 1.04, "r²SCAN+rVV10": 1.05, "RPBE": 0.97}, {"member": "Nb", "note": "Its own record lists doubts.", "PBEsol": 0.46, "r²SCAN+rVV10": 0.4, "RPBE": 0.45}, {"member": "Pd", "note": "Its own record lists doubts.", "PBEsol": -0.09, "RPBE": -0.25}, {"member": "Pt", "note": "Its own record lists doubts.", "PBEsol": 0.04, "r²SCAN+rVV10": 0.04, "RPBE": -0.14}, {"member": "Re", "note": "Its own record lists doubts.", "PBEsol": 1.42, "r²SCAN+rVV10": 1.45, "RPBE": 1.28}, {"member": "Rh", "note": "In r²SCAN+rVV10 its lone adatom is another, from a wider search. Its own record lists doubts.", "PBEsol": 0.51, "r²SCAN+rVV10": 0.47, "RPBE": 0.31}, {"member": "Ru", "note": "Its own record lists doubts.", "PBEsol": 1.13, "r²SCAN+rVV10": 1.1, "RPBE": 0.93}, {"member": "Ta", "note": "Its own record lists doubts.", "PBEsol": 0.71, "r²SCAN+rVV10": 0.72, "RPBE": 0.73}, {"member": "Ti", "note": "Its own record lists doubts.", "r²SCAN+rVV10": -0.49, "RPBE": -0.28}, {"member": "W", "note": "Its own record lists doubts.", "PBEsol": 1.54, "r²SCAN+rVV10": 1.62, "RPBE": 1.46}, {"member": "Zn", "note": "Its own record lists doubts.", "PBEsol": -0.5, "r²SCAN+rVV10": -0.5, "RPBE": -0.53}]}]}